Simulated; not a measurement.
{"formula": "SrCa2MoN4", "space_group": "Pbca", "property": "Bader charges", "method": {"name": "r²SCAN, with Bader's analysis of the density", "program": "our DFT code", "known_error": "In our tests on over 100 crystals, our DFT code's and VASP's mean charges of an element differed by 0.01 e in the median, and by about 0.3 e at most, in perchlorates, where our DFT code's match a calculation with all the electrons."}, "notes": ["A Bader charge is not an oxidation state: in a salt it's usually smaller, and in an alloy it also counts how the atoms share the space.", "Our own script averages the atoms' charges, and gives any maximum of the density on a bond between two like atoms of a non-metal or metalloid to those atoms.", "The remaining notes are on the crystal's structure and ground state.", "The gap in r²SCAN is typically 20 to 30% too narrow, by our tests."], "values": {"mean_charges_e": {"Sr": 1.52, "Ca": 1.49, "Mo": 2.05, "N": -1.64}, "mean_basin_volumes_Å3": {"Sr": 19.0, "Ca": 12.8, "Mo": 11.7, "N": 19.0}}, "structure": {"cell": {"a": 9.259, "b": 11.297, "c": 10.113}, "sites": [["Sr", "8c", 0.1895, 0.1181, 0.2223], ["Ca", "8c", 0.0279, 0.102, 0.6224], ["Ca", "8c", 0.1312, 0.6386, 0.5324], ["Mo", "8c", 0.1918, 0.1118, 0.8985], ["N", "8c", 0.0541, 0.0041, 0.8392], ["N", "8c", 0.1065, 0.2309, 0.9984], ["N", "8c", 0.1826, 0.527, 0.0066], ["N", "8c", 0.2062, 0.6733, 0.757]], "relaxed_in": "r²SCAN", "starting_structure": "a guess, made by putting other elements into another crystal's structure, and relaxing or resizing it with learned potentials"}, "ground_state": {"method": "r²SCAN", "program": "our DFT code", "energy_above_hull_meV_per_atom": 0, "magnetic_order": "none"}, "run_times": {"this_property": ["Our DFT code, r²SCAN single point with Bader charges (64 atoms, 54 k-points): 59 s on 16 vCPUs (Intel Xeon)."]}}